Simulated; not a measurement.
{"formula": "Ra4AsBr4", "space_group": "C2/m", "property": "orbital make-up of the electronic states", "method": {"name": "r²SCAN+rVV10, with Löwdin's projections of the states", "program": "our DFT code", "known_error": "In our tests on 61 crystals, our DFT code and VASP agreed within 0.05 eV on a centre and 1 point on a share nine times in ten, but another choice of orbitals often changes a share by 10 to 60% of itself, and typically moves a centre by 0.1 eV, or by 0.3 for an early metal's d and 0.7 for a metal's p."}, "notes": ["Our DFT code projects the states on free atoms' orbitals, made orthogonal by Löwdin's method, and our own script averages over energy, so counts and shares are approximate.", "A shell's centre is the mean energy of the middle 80% of its filled states, over all its element's atoms, and its marks are the means around their 10% and 90% points. Its count includes its share of the bonds, so a formally empty shell has one too.", "Energies are from the Fermi level, and states are counted down to −17 eV. A shell may have gaps between its marks, so its centre is a mean and needn't be a level. Weight in a distant band can pull a mark far out, and the centre too.", "Densities of states are of both spins, and are converged to about 5%, except beside narrow peaks and in dips. Those at the Fermi level are averaged over about 0.1 eV, so beside a steep edge they take in its tail.", "The rest of the states lies in shells that aren't named, such as most elements' outer s, or in no orbital, as between the atoms. Most metals' empty p shells aren't projected on, so their neighbours' counts and shares take in part of that weight.", "The empty d shell of Ra is projected on for the shares, and not for the counts.", "The d shell of Ra is wide enough to take in part of the neighbours' states, so its weight at the Fermi level can be too high.", "These states are calculated without spin–orbit coupling, which would split Br 4p.", "The remaining notes are on the crystal's structure and ground state.", "Nearly all the compounds of Ra from which the hull is built are copies of like elements' compounds, so a missing competing phase is likelier than usual."], "structure": {"cell": {"a": 15.583, "b": 4.893, "c": 12.248, "beta": 121.72}, "sites": [["Ra", "4i", 0.2047, 0, 0.2891], ["Ra", "4i", 0.407, 0, 0.0918], ["As", "2a", 0, 0, 0], ["Br", "4i", 0.1875, 0, 0.7911], ["Br", "4i", 0.3852, 0, 0.6085]], "relaxed_in": "r²SCAN+rVV10", "starting_structure": "a guess, made by putting other elements into another crystal's structure, with its cell estimated from like compounds, by learned potentials and a fit to DFT's volumes"}, "values": {"filled_shells": {"As 4s": {"electrons_per_atom": 1.8, "centre_eV": -10.25, "lower_mark_eV": -12.5, "upper_mark_eV": -10.1}, "As 4p": {"electrons_per_atom": 5.0, "centre_eV": -2.4, "lower_mark_eV": -3.3, "upper_mark_eV": -2.1}, "Br 4p": {"electrons_per_atom": 5.8, "centre_eV": -5.83, "lower_mark_eV": -6.3, "upper_mark_eV": -5.4}}, "states_at_the_fermi_level_per_eV_per_atom": 0.42, "mean_states_per_eV_per_atom_in_ranges_from_the_fermi_level": {"−1.5 to 0 eV": 0.074, "−0.3 to 0 eV": 0.32, "0 to 0.3 eV": 0.51, "0 to 1.5 eV": 0.68}, "shares_at_the_fermi_level_percent": {"Ra 6d": 81, "Br 4p": 3, "As 4p": 1, "As 4s": 1, "the rest": 14}, "states_at_the_fermi_level_per_eV_per_atom_of_its_element": {"Ra 6d": 0.76, "As 4s": 0.024, "As 4p": 0.039, "Br 4p": 0.03}}, "ground_state": {"method": "r²SCAN+rVV10", "program": "our DFT code", "energy_above_hull_meV_per_atom": 92, "magnetic_order": "none"}, "notes_on_the_results": {"notes": ["Within 1.5 eV of the Fermi level the density of states, per eV and atom and averaged over about 0.1 eV, is highest (0.97) at the upper end of that range. Unaveraged, it is under 0.002, as in a gap or a very light band, from about −2.03 to −0.48 eV."]}, "run_times": {"this_property": ["Our DFT code, r²SCAN+rVV10 single point with density of states, 2 runs (9 atoms, 8×8×8 k-mesh, 15×15×15 k-mesh for the density of states): 3.8 to 4.6 min each on 16 vCPUs (Intel Xeon).", "Of these, the runs added for the analysis of the shells (methods run: r²SCAN+rVV10) used 73 vCPU-minutes.", "Of these, the runs added for the analysis of the Fermi level (methods run: r²SCAN+rVV10) used 61 vCPU-minutes.", "A calculation may also rest on runs that weren't added for it."]}}